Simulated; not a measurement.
{"formula": "AcP2", "space_group": "Cc", "property": "orbital make-up of the electronic states", "method": {"name": "r²SCAN+rVV10, with Löwdin's projections of the states", "program": "our DFT code", "known_error": "In our tests on 61 crystals, our DFT code and VASP agreed within 0.05 eV on a centre and 1 point on a share nine times in ten, but another choice of orbitals often changes a share by 10 to 60% of itself, and typically moves a centre by 0.1 eV, or by 0.3 for an early metal's d and 0.7 for a metal's p."}, "notes": ["Our DFT code projects the states on free atoms' orbitals, made orthogonal by Löwdin's method, and our own script averages over energy, so counts and shares are approximate.", "A shell's centre is the mean energy of the middle 80% of its filled states, over all its element's atoms, and its marks are the means around their 10% and 90% points. Its count includes its share of the bonds, so a formally empty shell has one too.", "Energies are from the valence-band top, and states are counted down to −12 eV, or −17 for Ac 6d and P 3p. A shell may have gaps between its marks, so its centre is a mean and needn't be a level. Weight in a distant band can pull a mark far out, and the centre too.", "The shares of the highest filled and the lowest empty state are means over any states that are degenerate with them. Those within 0.3 eV can differ, since a flatter band nearby can outweigh that state.", "The rest of the states lies in shells that aren't named, such as most elements' outer s, or in no orbital, as between the atoms. Most metals' empty p shells aren't projected on, so their neighbours' counts and shares take in part of that weight.", "The d shell of Ac is wide enough to take in part of the neighbours' states, so its weight in the filled states can be too high.", "The f shell of Ac is empty in the free atom, so its count is mixed in from other states, and its weight in the filled states depends much on the projection.", "r²SCAN puts the empty f levels of Ac too low, so their share of the lowest empty states can be too high.", "The values leave out spin–orbit coupling."], "caution": "The crystal's structure or ground state is in some doubt; see the notes after the results.", "values": {"filled_shells": {"Ac 6d": {"electrons_per_atom": 2.0, "centre_eV": null, "lower_mark_eV": null, "upper_mark_eV": -0.6}, "Ac 5f": {"electrons_per_atom": 0.5, "centre_eV": -2.93, "lower_mark_eV": -9.1, "upper_mark_eV": -0.4}, "P 3p": {"electrons_per_atom": 3.6, "centre_eV": -2.8, "lower_mark_eV": -8.0, "upper_mark_eV": -0.7}}, "shares_within_0.3_eV_of_the_valence_band_top_percent": {"P 3p": 67, "Ac 6d": 18, "Ac 5f": 9, "the rest": 6}, "shares_within_0.3_eV_of_the_conduction_band_bottom_percent": {"Ac 6d": 49, "P 3p": 30, "Ac 5f": 8, "the rest": 13}, "shares_of_the_highest_filled_state_percent": {"P 3p": 73, "Ac 5f": 12, "Ac 6d": 9, "the rest": 5}, "shares_of_the_lowest_empty_state_percent": {"Ac 6d": 53, "P 3p": 30, "Ac 5f": 6, "the rest": 11}}, "structure": {"cell": {"a": 12.892, "b": 14.434, "c": 9.112, "beta": 134.51}, "sites": [["Ac", "4a", 0, 0.0359, 0], ["Ac", "4a", 0.101, 0.4562, 0.9136], ["Ac", "4a", 0.1732, 0.2301, 0.7484], ["Ac", "4a", 0.3754, 0.1898, 0.5518], ["P", "4a", 0.0576, 0.1359, 0.3482], ["P", "4a", 0.2042, 0.3806, 0.3225], ["P", "4a", 0.2909, 0.1307, 0.1413], ["P", "4a", 0.3101, 0.037, 0.9534], ["P", "4a", 0.3198, 0.3725, 0.6525], ["P", "4a", 0.3942, 0.3676, 0.1064], ["P", "4a", 0.4542, 0.2437, 0.2974], ["P", "4a", 0.4591, 0.1137, 0.9583]], "relaxed_in": "r²SCAN+rVV10", "starting_structure": "a guess, made by putting other elements into another crystal's structure, and relaxing or resizing it with learned potentials"}, "ground_state": {"method": "r²SCAN+rVV10", "program": "our DFT code", "energy_above_hull_meV_per_atom": 0, "magnetic_order": "none"}, "notes_on_the_results": {"notes": ["Part of Ac 6d lies far down, among the s bands, which pull its lower mark down to −11.1 eV, and can pull its centre too, which comes out at −3.46 eV, so neither is given as a value.", "The remaining notes are on the crystal's structure and ground state.", "Learned potentials relaxed some other structures of this formula and put them higher, and DFT didn't calculate them, so one may still be lower.", "At its size, the gap in r²SCAN+rVV10 is typically 20 to 40% too narrow, by our tests, and can be under half the real one."]}, "run_times": {"this_property": ["Our DFT code, r²SCAN+rVV10 single point with density of states (24 atoms, 4×4×4 k-mesh, 8×8×8 k-mesh for the density of states): 10 min on 16 vCPUs (Intel Xeon)."]}}